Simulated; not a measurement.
{"property": "segregation of a dopant, solute or vacancy to a planar fault", "host": "Ru", "host_structure": "hcp", "fault": "I2 stacking fault on (0 0 0 1)", "guest": "a vacancy of Ru", "series": ["Guests on sites of Ru at the I2 stacking fault on (0 0 0 1) in hcp Ru"], "definition": "A segregation energy is that of the cell with the guest at a site, less that with it at the reference, 11.8 Å from the fault's middle. A negative one means that the fault binds the guest.", "method": "r²SCAN, with plane waves and PAW, in a fixed periodic cell of 144 sites, in which the faults lie 26 Å apart and the guest 9.4 Å from its images. The learned potential PET-MAD, which knows no charge, relaxed 15 starts, with the guest or its neighbours pushed off each site. r²SCAN relaxed every atom, from each ideal site, keeping each start's symmetry. The plane waves faded out smoothly about a cutoff of 450 eV, with Gaussian smearing of 0.2 eV, and energies are taken to zero width. It was relaxed on 4×4×1 k-points, and its energy is on 7×7×2. The DFT code's search for lower electronic states ran on each final structure, on the coarser mesh, and included magnetic ones. PBEsol and RPBE repeated the main sites as single points on r²SCAN's structures, at 360 and 360 eV. The structures were scaled by 0.996 for PBEsol and 1.011 for RPBE, which brings the pure host to that functional's own volume. There is no spin–orbit coupling, and no vibration or temperature. Neighbours are listed out to 3.22 Å, or to 1.22 times the nearest one's distance if that is more.", "known_errors": "These segregation energies haven't been checked against measurements. Wider or longer cells, or denser k-meshes, moved the energies of ten substitutional solutes in nonmagnetic elemental metals by 0.005 eV (5%) on average, and at most by 0.02. Larger cells weren't tried in compounds. A search with three times the starts and no symmetry changed one of 13 cases drawn at random, none of them an interstitial, by over 0.01 eV. That was Ni in TiN, by 0.06, which can leave its site in several directions. A metal's expansion is an estimate, corrected by the finer mesh's stress and a guessed stiffness, and can differ by 0.05 Å from its relaxed structure's.", "doubts": ["Some of these results are doubtful; see the notes after them."], "segregation_energy_on_the_site_nearest_the_fault's_middle_eV": {"r2SCAN": -0.236, "PBEsol": -0.228, "RPBE": -0.224}, "agreement": "The methods agree on the sign. They span 0.012, or 5% of their mean size.", "sites": [{"height_ang": -1.11, "segregation_energy_eV": {"r2SCAN": -0.236, "PBEsol": -0.228, "RPBE": -0.224}, "r2SCAN": {"without_the_guest": {"stacking": "cubic", "neighbours_ang": "3 Ru at 2.643, 6 Ru at 2.704, 3 Ru at 2.720", "bader_charge_e": -0.01}, "neighbours_ang": "3 Ru at 2.603, 2 Ru at 2.712, 2 Ru at 2.718, 3 Ru at 2.727, 2 Ru at 2.738", "segregation_on_the_coarser_mesh_eV": -0.216}}, {"height_ang": -3.25, "segregation_energy_eV": {"r2SCAN": -0.039, "PBEsol": -0.036, "RPBE": -0.036}, "r2SCAN": {"without_the_guest": {"stacking": "hexagonal", "neighbours_ang": "3 Ru at 2.627, 3 Ru at 2.643, 6 Ru at 2.704", "bader_charge_e": 0.01}, "neighbours_ang": "3 Ru at 2.603, 1 Ru at 2.638, 2 Ru at 2.645, 2 Ru at 2.678, 4 Ru at 2.684", "segregation_on_the_coarser_mesh_eV": -0.044}}, {"height_ang": -5.36, "segregation_energy_eV": {"r2SCAN": 0.013}, "r2SCAN": {"without_the_guest": {"stacking": "hexagonal", "neighbours_ang": "3 Ru at 2.627, 3 Ru at 2.648, 6 Ru at 2.704", "bader_charge_e": 0.0}, "neighbours_ang": "3 Ru at 2.586, 1 Ru at 2.617, 2 Ru at 2.624, 6 Ru at 2.689", "segregation_on_the_coarser_mesh_eV": -0.004}}, {"height_ang": -9.63, "segregation_energy_eV": {"r2SCAN": -0.03}, "r2SCAN": {"without_the_guest": {"stacking": "hexagonal", "neighbours_ang": "6 Ru at 2.643, 6 Ru at 2.704", "bader_charge_e": 0.0}, "neighbours_ang": "4 Ru at 2.615, 2 Ru at 2.618, 6 Ru at 2.689", "segregation_on_the_coarser_mesh_eV": -0.038}}, {"height_ang": -11.76, "role": "the reference", "stands_at_eV": 0.0, "r2SCAN": {"without_the_guest": {"stacking": "hexagonal", "neighbours_ang": "6 Ru at 2.641, 6 Ru at 2.704", "bader_charge_e": 0.0}, "neighbours_ang": "6 Ru at 2.612, 2 Ru at 2.686, 4 Ru at 2.691"}}], "relaxation_volume_at_the_reference_from_the_cell's_pressure_r2SCAN_ang3": -4.1, "clean_fault_r2SCAN": {"energy_mJ_per_m2": 661, "expansion_along_the_normal_ang": 0.08, "volume_for_each_site_ang3": 13.54}, "perfect_crystal_r2SCAN": {"space_group": "P6_3/mmc (194)", "unstrained_cell_to_which_the_indices_refer": {"a_ang": 2.704, "b_ang": 2.704, "c_ang": 4.263, "alpha": 90.0, "beta": 90.0, "gamma": 120.0}, "bulk_modulus_at_fixed_shape_and_sites_GPa": 338}, "structures_r2SCAN": {"about": "The atoms are those nearest the guest, in Å from it, with z along the fault's normal.", "cell_ang": [[8.113, -4.684, 0.0], [0.0, 9.368, 0.0], [-1.352, -0.781, 25.654]], "at_a_height_of_-1.11_ang": ["Ru -1.322 -0.763 -2.107", "Ru 0.002 1.530 -2.107", "Ru 1.326 -0.762 -2.107", "Ru 1.339 2.358 0.001", "Ru 2.711 -0.019 0.001", "Ru 0.008 -1.579 2.213", "Ru -1.364 0.797 2.213", "Ru 1.379 0.796 2.211", "Ru 1.367 -2.361 0.000", "Ru -1.362 2.365 0.000", "Ru -1.384 -2.362 0.001", "Ru -2.738 -0.017 0.001", "Ru 0.001 -3.106 -2.122", "Ru -2.689 1.555 -2.122", "Ru 2.694 1.556 -2.123", "Ru -2.674 -1.543 2.211", "Ru 2.693 -1.544 2.209", "Ru 0.008 3.105 2.209", "Ru 0.000 0.001 -4.237", "Ru 1.345 -0.778 4.350", "Ru -1.348 -0.778 4.351", "Ru -0.001 1.555 4.350", "Ru 2.711 -3.125 -2.138", "Ru -1.351 3.911 -2.138", "Ru 4.065 -0.782 -2.139", "Ru 1.355 3.913 -2.139", "Ru 4.045 -2.347 -0.003", "Ru 4.050 2.339 -0.003", "Ru -0.011 4.677 -0.003", "Ru -1.334 -3.892 2.229"], "at_the_reference": ["Ru 1.319 0.761 -2.120", "Ru 1.322 0.763 2.120", "Ru 0.000 -1.525 2.121", "Ru -1.321 0.763 2.121", "Ru -1.324 0.760 -2.121", "Ru -0.003 -1.527 -2.121", "Ru -1.343 -2.327 -0.001", "Ru -2.686 0.000 -0.001", "Ru 1.345 2.331 -0.001", "Ru 2.691 0.000 -0.001", "Ru 1.348 -2.329 0.000", "Ru -1.342 2.332 0.000", "Ru 2.691 -1.558 -2.116", "Ru -0.003 3.109 -2.116", "Ru -2.695 -1.556 2.114", "Ru 2.696 -1.556 2.115", "Ru 0.001 3.113 2.115", "Ru -2.697 -1.557 -2.116", "Ru -0.001 -0.001 -4.246", "Ru 0.004 0.002 4.247", "Ru 2.706 3.123 -2.126", "Ru 4.058 0.782 -2.126", "Ru -1.350 -3.908 2.126", "Ru -4.059 0.784 2.126", "Ru -2.708 3.125 2.126", "Ru 1.352 -3.908 2.126", "Ru 1.349 -3.910 -2.125", "Ru -2.711 3.123 -2.125", "Ru 0.002 -4.681 0.000", "Ru -4.053 2.342 0.000"]}, "notes_on_the_results": {"doubts": ["The two farthest sites differ by 0.030 eV, or 13% of the largest energy near the fault, so the reference is that uncertain."]}, "run_times": ["r²SCAN relaxation of the perfect crystal, in the DFT code (2 atoms): 19 s on 8 vCPUs (AMD EPYC).", "r²SCAN relaxation of a fault, with single points of it and of the perfect crystal, in the DFT code (12 atoms): 246 s on 16 vCPUs (AMD EPYC).", "a search of a guest's sites and forms on the learned potential PET-MAD (144 atoms): 35 s on 16 vCPUs (Intel Xeon).", "r²SCAN runs of the wide cell without a guest, in the DFT code, 2 runs (144 atoms): 122 to 395 s each on 16 vCPUs (AMD EPYC).", "r²SCAN relaxation and single point of a guest at one site, in the DFT code, 5 runs (143 atoms): 2,078 to 3,272 s each on 16 vCPUs (AMD EPYC).", "PBEsol search for the perfect crystal's volume, in the DFT code (2 atoms): 7 s on 8 vCPUs (AMD EPYC).", "PBEsol single points on r²SCAN's structures, in the DFT code, 3 runs (143 atoms): 692 to 843 s each on 16 vCPUs (AMD EPYC).", "RPBE search for the perfect crystal's volume, in the DFT code (2 atoms): 9 s on 8 vCPUs (AMD EPYC).", "RPBE single points on r²SCAN's structures, in the DFT code, 3 runs (143 atoms): 791 to 902 s each on 16 vCPUs (AMD EPYC)."]}